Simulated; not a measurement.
{"series": "Wet etching by H₂O₂ with HF, as an oxidant, with 3 further water molecules: Si–H, with SiH₃ or GeH₃ on the centre", "what_changes": "the number of GeH₃ groups on the centre", "about": "These values are gathered from the members' own records, and the series may have further members that aren't given here. A pair of members is compared in the methods that have both. The methods disagree on it if two put it in opposite orders, each by more than any stated margin, and it's otherwise too close to tell if one is within that margin. Signs are counted likewise. A percentage is null where the mean size is within the margin. Agreement between methods doesn't show that they're right.", "quantities": [{"quantity": "the free-energy barrier at 25 °C, in kJ/mol, as the largest rise from the separate reactants, their complex or an intermediate", "methods_and_checks": ["Each cluster is a free molecule, whose name gives the bond that breaks after a dash, or as atoms 1 and 2 of its SMILES, and one step's rate isn't a film's etch rate. The functionals' values are def2-TZVPD single points by PySCF 2.15.1, in SMD water unless another continuum is named, on B3LYP-D4's structures, which a learned potential proposed, and with B3LYP-D4's vibrations. Any CCSD(T) is Psi4 1.11's DLPNO, with MP2's correction to the basis limit and ωB97M-V's solvation. The separate reactants are the cluster alone, and the etchant with its waters, each at 1 mol/L but for water, which is pure. Every method's barrier is along the path whose top is the lowest found by ωB97M-V, though it may start from a minimum beside that path, and every method's highest free energy is on that same path, which needn't be the lowest by the other methods. These calculations missed their check against measurements. ωB97M-V's barriers are 13 kJ/mol (17%) off on average for molecules in water, and order 49 of 53 clearly different pairs rightly, but its differences are about as far off as the measured ones are large. Against films' etch rates it's 27 kJ/mol (30%) off for Si, Ge and their compounds, and 44 (54%) too low for metals' oxides. It orders only 24 of 35 clear pairs of films rightly, and wrongly makes nitride faster than silica in dilute HF, and Ge slower than Si in H₂O₂.", "In our oxidations by peroxides, ωB97M-V is on average 14 kJ/mol (about 12% of the barrier) above CCSD(T) at 100 highest saddles whose O–O is over 1.7 Å, by up to 49, but on average level with it at 292 shorter ones. So a barrier with a long O–O is probably too high, and its choice between two mechanisms with unlike O–O lengths is unreliable.", "The products' complex is the lowest oxidised form that was found, which may lie further steps beyond the last saddle.", "The etchant's parts start together, and the cost of bringing them together from a dilute bath is left out."], "members": [{"member": "Si(SiH₃)₃–H", "note": "Oxidation in one step. Its zero leaves out the coming together of HF and H₂O₂ from a dilute bath, whose free energy is +10 kJ/mol by ωB97M-V at 1 mol/L, from three waters round each. Its record lists a doubt.", "ωB97M-V": 146.0, "PBE0-D3(BJ)": 131.3, "LC-ωPBE-D3(BJ)": 164.2, "ωB97M-V in C-PCM": 152.8}, {"member": "Si(GeH₃)₃–H", "note": "Oxidation in one step. Its zero leaves out the coming together of HF and H₂O₂ from a dilute bath, whose free energy is +10 kJ/mol by ωB97M-V at 1 mol/L, from three waters round each.", "ωB97M-V": 145.1, "PBE0-D3(BJ)": 131.7, "r²SCAN-D4": 103.0, "LC-ωPBE-D3(BJ)": 164.6, "ωB97M-V in C-PCM": 149.1}]}, {"quantity": "the path's highest free energy above the separate reactants at 25 °C, in kJ/mol", "methods_and_checks": ["Each cluster is a free molecule, whose name gives the bond that breaks after a dash, or as atoms 1 and 2 of its SMILES, and one step's rate isn't a film's etch rate. The functionals' values are def2-TZVPD single points by PySCF 2.15.1, in SMD water unless another continuum is named, on B3LYP-D4's structures, which a learned potential proposed, and with B3LYP-D4's vibrations. Any CCSD(T) is Psi4 1.11's DLPNO, with MP2's correction to the basis limit and ωB97M-V's solvation. The separate reactants are the cluster alone, and the etchant with its waters, each at 1 mol/L but for water, which is pure. Every method's barrier is along the path whose top is the lowest found by ωB97M-V, though it may start from a minimum beside that path, and every method's highest free energy is on that same path, which needn't be the lowest by the other methods. These calculations missed their check against measurements. ωB97M-V's barriers are 13 kJ/mol (17%) off on average for molecules in water, and order 49 of 53 clearly different pairs rightly, but its differences are about as far off as the measured ones are large. Against films' etch rates it's 27 kJ/mol (30%) off for Si, Ge and their compounds, and 44 (54%) too low for metals' oxides. It orders only 24 of 35 clear pairs of films rightly, and wrongly makes nitride faster than silica in dilute HF, and Ge slower than Si in H₂O₂.", "In our oxidations by peroxides, ωB97M-V is on average 14 kJ/mol (about 12% of the barrier) above CCSD(T) at 100 highest saddles whose O–O is over 1.7 Å, by up to 49, but on average level with it at 292 shorter ones. So a barrier with a long O–O is probably too high, and its choice between two mechanisms with unlike O–O lengths is unreliable.", "The products' complex is the lowest oxidised form that was found, which may lie further steps beyond the last saddle.", "The etchant's parts start together, and the cost of bringing them together from a dilute bath is left out."], "members": [{"member": "Si(SiH₃)₃–H", "ωB97M-V": 146.0, "PBE0-D3(BJ)": 131.3, "LC-ωPBE-D3(BJ)": 164.2, "ωB97M-V in C-PCM": 152.8}, {"member": "Si(GeH₃)₃–H", "ωB97M-V": 145.1, "PBE0-D3(BJ)": 131.7, "r²SCAN-D4": 103.0, "LC-ωPBE-D3(BJ)": 164.6, "ωB97M-V in C-PCM": 149.1}]}]}